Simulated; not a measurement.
{"formula": "Ni12GeSi3", "space_group": "P4/mmm", "property": "plasma frequency and Fermi velocity", "method": {"name": "r²SCAN", "program": "The DFT code and BoltzTraP2 26.3.1", "known_error": "In our tests on 28 metals, its plasma frequencies missed the measured ones by 13% in the median and were mostly too high, most of all in the magnets Fe and FeSn, at 1.7 and 2.6 times the measured."}, "notes": ["BoltzTraP2 interpolated the bands from 128 irreducible k-points. The sums over the Fermi surface are at 300 K, without spin–orbit coupling. The plasma frequency is Drude's, unscreened. All electrons are taken to have one mean free path λ, which isn't calculated. Correlations that make electrons heavier are left out."], "values": {"plasma_frequency_eV": 1.9, "rms_fermi_velocity_1e5_m_per_s": 1.6, "resistivity_times_mean_free_path_1e-16_ohm_m2": 25.3, "lowest_plasma_frequency_eV": 1.81, "highest_plasma_frequency_eV": 1.94, "resistivity_times_mean_free_path_along_best_axis_1e-16_ohm_m2": 23.8, "resistivity_times_mean_free_path_along_worst_axis_1e-16_ohm_m2": 29.0}, "structure": {"cell": {"a": 3.482, "c": 13.927}, "sites": [["Ni", "1a", 0, 0, 0], ["Ni", "1b", 0, 0, 0.5], ["Ni", "2g", 0, 0, 0.2527], ["Ni", "4i", 0, 0.5, 0.1297], ["Ni", "4i", 0, 0.5, 0.3763], ["Ge", "1c", 0.5, 0.5, 0], ["Si", "1d", 0.5, 0.5, 0.5], ["Si", "2h", 0.5, 0.5, 0.2524]], "relaxed_in": "r²SCAN", "starting_structure": "a guess, made by putting other elements into another crystal's structure, and relaxing or resizing it with learned potentials"}, "ground_state": {"method": "r²SCAN", "program": "dft", "energy_above_hull_meV_per_atom": 1, "magnetic_order": "none"}, "notes_on_the_results": {"notes": ["The plasma frequency is 1.94 eV in the ab plane and 1.81 along c, with a root mean square of 1.90. On their own k-mesh, these sums have 0.56 states per eV and atom at the Fermi level.", "The resistivity times λ is 23.8 × 10⁻¹⁶ Ω m² in the ab plane and 29.0 along c, with a harmonic mean of 25.3."]}, "run_times": {"this_property": ["r²SCAN single point with band energies, 3 runs (16 atoms, 256 k-points): from 9 s (bands at 63 k-points) to 28 s (bands at 320 k-points) on 16 vCPUs, summing to 49 s.", "BoltzTraP2, band interpolation and Boltzmann transport, 2 runs (16 atoms, 12 bands): 2 s (63 irreducible k-points) and 3 s (128 irreducible k-points) on 4 vCPUs (AMD EPYC).", "Together these used 13 vCPU-minutes."]}}